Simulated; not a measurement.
{"formula": "Rb3GdSb2O6", "space_group": "P-3m1", "property": "refractive index and optical absorption", "method": {"name": "r²SCAN by independent particles, moved to HSE06's gap, without excitons, local fields, phonons or spin–orbit coupling", "program": "dft", "known_error": "We have no test on magnets, and in our tests on 54 other crystals with direct gaps over 1.2 eV, it missed the refractive index measured below the gap by 3% on average."}, "notes": ["In a magnet one shift for all transitions is crude, and those within an ion's own shell, which colour many such crystals, are missing. If p, d or f levels of Sb form a band edge, spin–orbit coupling mixes them, which can shrink the spread between polarisations. r²SCAN misplaces the f levels of Gd, so the transitions from or to them are unreliable.", "The onsets share the error of HSE06's gap. In our tests on 31 oxides and halides of Zn, Cd, Ga, In, Ge, Sn or Sb, HSE06's gap was nearly always narrower than the measured one, by 0.55 eV on average.", "The remaining notes are on the crystal's structure and ground state.", "The gap in r²SCAN is typically 20 to 30% too narrow, by our tests.", "r²SCAN can choose the wrong magnetic order, or give one to a crystal that really has none."], "caution": "The crystal's structure or ground state is in some doubt; see the notes after the results.", "structure": {"cell": {"a": 6.168, "c": 7.47}, "sites": [["Rb", "1a", 0, 0, 0], ["Rb", "2d", "1/3", "2/3", 0.3442], ["Gd", "1b", 0, 0, 0.5], ["Sb", "2d", "1/3", "2/3", 0.8067], ["O", "6i", 0.1741, 0.8259, 0.6828]], "relaxed_in": "r²SCAN", "starting_structure": "a guess, made by putting other elements into another crystal's structure, and relaxing or resizing it with learned potentials"}, "values": {"refractive_index_at_long_wavelengths": 1.86, "electronic_permittivity": 3.46, "refractive_index_at_589_nm": 1.91, "refractive_index_at_589_nm_by_polarisation": {"across c": 1.94, "along c": 1.86}, "birefringence_at_long_wavelengths": 0.07, "birefringence_at_589_nm": 0.087, "abbe_number": 22, "onset_of_direct_absorption_at_1_per_μm_eV": 4.13, "onset_above_band_gap_eV": 0.35, "onset_of_direct_absorption_at_10_per_μm_eV": 4.44, "direct_absorption_at_589_nm_per_μm": 0, "efficiency_of_an_ideal_solar_cell_0.5_μm_thick_by_direct_absorption_percent": 0.0}, "ground_state": {"method": "r²SCAN", "program": "dft", "energy_above_hull_meV_per_atom": 0, "magnetic_order": "ferromagnetic", "kind_of_order_is_decided_in_this_method": false}, "notes_on_the_results": {"notes": ["Every transition is moved up by 0.72 eV, which makes the least direct gap 4.11 eV, as in HSE06. The band gap in HSE06 is 3.78 eV, and without phonons nothing is absorbed between the two.", "The transition across r²SCAN's least direct gap, at Γ, is allowed: its Kane energy 2|p|²/m is 2.95 eV, as a mean over polarisations (4.4 across c and 0.00 along c). That is summed over the 2 transitions within about 0.03 eV of the lowest.", "Some polarisation reaches 1 per μm at 4.12 eV, and at 4.42 eV all of them do, a spread of 0.30 eV. By axis, it is first reached at 4.12 eV across c and 4.42 eV along c.", "Up to 11 eV, the mean ε₂, smoothed by 0.1 eV, has peaks of 3.6 at 4.6 eV and 4.0 at 7.8 eV.", "The remaining notes are on the crystal's structure and ground state.", "The magnetic order is undecided, since the lowest states are too close to rank with confidence.", "The gap depends on the order: in r²SCAN and on the same k-points, another state, with opposed spins and no net moment, has a gap that is 0.10 eV wider."]}, "run_times": {"this_property": ["HSE06 single point with band energies (12 atoms, 18 k-points, bands at 2 k-points, spin-polarised): 23 s on 16 vCPUs (Intel Xeon).", "r²SCAN single point with independent-particle optics (12 atoms, 144 k-points, 119 bands, k·p interpolation between the k-points, spin-polarised): 2.8 min on 4 vCPUs (Intel Xeon).", "r²SCAN single point with independent-particle optics (12 atoms, 144 k-points, 1 k-point for the optics, 35 empty bands, spin-polarised): 1.9 min on 4 vCPUs (Intel Xeon).", "Together these used 25 vCPU-minutes."]}}